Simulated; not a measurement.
{"series": "Adsorption of the methylaluminium chlorides on hydroxylated monoclinic ZrO₂(-111), with 4.5 bridging OH per nm²", "what_changes": "the number of Cl", "about": "These values are gathered from the members' own records, and the series may have further members that aren't given here. A pair of members is compared in the methods that have both. The methods disagree on it if two put it in opposite orders, each by more than any stated margin, and it's otherwise too close to tell if one is within that margin. Signs are counted likewise. A percentage is null where the mean size is within the margin. Agreement between methods doesn't show that they're right.", "quantities": [{"quantity": "adsorption energy, in eV", "methods_and_checks": ["Plane-wave PAW DFT, with one adsorbate in a periodic slab's cell. A learned potential proposed the poses, r²SCAN+rVV10 relaxed the best, and the other functionals took its lowest structure, which they relaxed again on metals and left as it was elsewhere, so another form may be lower in them. Each value is for the lowest structure found in which the adsorbate stays whole, counted from the clean slab and the free adsorbate, and is negative for binding. A member that reacted in every start, or in effect in its lowest structure, is missing. Reactions weren't searched for and no barrier was calculated, so a member with no remark on a lower product may be only metastable too. Members can also differ in their cell, as each one's coverage shows, and unlike surfaces in their slab's thickness and in how fully they're ended."], "members": [{"member": "AlMe2Cl", "note": "0.8 per nm²; Cl bonded to the surface's Zr at 2.74 Å, hydrogen-bonded, with 1 Al–Cl bond much stretched, with 1 Zr–O bond of the slab opened; counted from the monomer, though its vapour can be largely dimers; its class is unchecked against measurements; its own record has a doubt", "r²SCAN+rVV10": -2.84, "rev-vdW-DF2": -2.41, "RPBE-D3": -2.27, "HSE06-D3": -3.07, "ωB97M-V": -2.93}, {"member": "AlMeCl2", "note": "0.8 per nm²; Cl bonded to the surface's Zr at 2.68 Å, hydrogen-bonded, with 1 Zr–O bond of the slab opened; counted from the monomer, though its vapour can be largely dimers; its class is unchecked against measurements", "r²SCAN+rVV10": -3.34, "rev-vdW-DF2": -2.91, "RPBE-D3": -2.68, "HSE06-D3": -3.65, "ωB97M-V": -3.42}, {"member": "AlCl3", "note": "0.8 per nm²; Cl bonded to the surface's Zr at 2.70 Å, hydrogen-bonded, with 1 Zr–O bond of the slab opened; counted from the monomer, though its vapour can be largely dimers; its class is unchecked against measurements", "r²SCAN+rVV10": -3.71, "rev-vdW-DF2": -3.27, "RPBE-D3": -3.01, "HSE06-D3": -4.07, "ωB97M-V": -3.81}], "agreement": {"margin": 0.05, "all methods": {"on_each_member's_sign": {"agree": 3, "disagree": 0}, "on_each_pair's_order": {"agree": 3, "disagree": 0}}, "rev-vdW-DF2 against r²SCAN+rVV10": {"on_each_member's_sign": {"agree": 3, "disagree": 0}, "on_each_pair's_order": {"agree": 3, "disagree": 0}, "mean_difference": 0.433, "mean_absolute_difference_as_percent_of_the_mean_size": 13.1, "mean_absolute_difference_in_changes_between_members_as_percent_of_their_mean_size": 1.1}, "RPBE-D3 against r²SCAN+rVV10": {"on_each_member's_sign": {"agree": 3, "disagree": 0}, "on_each_pair's_order": {"agree": 3, "disagree": 0}, "mean_difference": 0.643, "mean_absolute_difference_as_percent_of_the_mean_size": 19.5, "mean_absolute_difference_in_changes_between_members_as_percent_of_their_mean_size": 14.9}, "HSE06-D3 against r²SCAN+rVV10": {"on_each_member's_sign": {"agree": 3, "disagree": 0}, "on_each_pair's_order": {"agree": 3, "disagree": 0}, "mean_difference": -0.3, "mean_absolute_difference_as_percent_of_the_mean_size": 9.1, "mean_absolute_difference_in_changes_between_members_as_percent_of_their_mean_size": 14.9}, "ωB97M-V against r²SCAN+rVV10": {"on_each_member's_sign": {"agree": 3, "disagree": 0}, "on_each_pair's_order": {"agree": 3, "disagree": 0}, "mean_difference": -0.09, "mean_absolute_difference_as_percent_of_the_mean_size": 2.7, "mean_absolute_difference_in_changes_between_members_as_percent_of_their_mean_size": 2.3}}}]}